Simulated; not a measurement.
{"reaction": "MoCl4 + H → MoCl3 + HCl", "what": "Abstraction in the gas: H takes Cl from Mo.", "about": "One reaction of two uncharged molecules in the gas. The first is a precursor for atomic layer or chemical vapour deposition, a fragment of one or the product of its earlier exchanges, and the other a co-reactant, etchant, by-product or radical that it may meet. Such reactions run where doses overlap, and are only analogues of those on a surface. The reaction was listed by rule, so the same pair may react faster in another way, and its molecules may never have been made. Each is taken as a monomer, though some, such as BH3 and many of Al's, dimerise. Formulas show which atoms are joined, and no multiple bonds.", "method": {"program": "PySCF 2.15.1, in Gaussian basis sets with density fitting. Elements beyond Kr have scalar-relativistic core potentials, and lighter ones no relativity.", "search": "The learned potential OrbMol-v2 searched each molecule's shapes, conformers and spins. It sought the path from random guesses with the bonds half made, and by drawing the free molecules together, and followed each saddle down on both sides. Isomers of one complex are taken to interconvert freely.", "structures": "The lowest few forms of each molecule and the lowest path's saddles were relaxed in ωB97X-D3(BJ), in def2-TZVP with def2-SVP on C and H. So were that path's intermediates, and the reactants' complex and the deepest one where the potential binds them by over 34 kJ/mol, in one whole spin. That functional also gave the harmonic vibrations (by finite differences), the dipoles, the Mayer bond orders and the Hirshfeld charges, whose free atoms are spherical, spin-restricted Hartree–Fock ones.", "energies": "Single points on those structures in def2-TZVPD, with no counterpoise correction. ωB97M-V is the main method, and each molecule has the spin that is lowest in it. Open shells are unrestricted, and so is a singlet saddle, pair's complex or molecule with a partly filled d shell, where ωB97X-D3(BJ) finds that lower. Those states were tested for stability only in that functional, from which the others start. The d⁰ molecules of Cr, Ru and Os were tested too, unless a doubt says otherwise, but are taken as open shells only where all four functionals prefer that by 8 kJ/mol or more, since exact exchange favours it. Other singlet molecules are restricted and untested. r²SCAN has no exact exchange, and usually puts barriers too low. Spin–orbit coupling is left out, but for the levels of free O, OH and halogen atoms, which are from separate first-order PBE0 runs in our DFT code.", "CCSD(T)": "On restricted Hartree–Fock orbitals with a frozen core, in def2-TZVPP, plus MP2's change on going to def2-QZVPP. It isn't extrapolated to a complete basis. Transition metals' outer s and p shells, and the d shells of Ga to Br and In to I, are correlated in these valence bases with no counterpoise correction, which overbinds their saddles and complexes (by up to 26 kJ/mol, or 39%, in a few tests in MP2).", "thermal_terms": "Ideal gases at 1 bar, of rigid rotors with unscaled harmonic vibrations, each in one conformer. The entropy of modes under about 100 cm⁻¹ is damped by Grimme's formula. All the methods share these terms.", "rates": "Transition-state theory from the free reactants over each saddle, with Eckart's tunnelling. That is in series with their meeting, as hard spheres 5 Å across, and with the products' parting, by detailed balance with such a meeting (or for a single product, with its falling apart at kT/h). They're forward rates, in the limit of high pressure, with any complex in a steady state. An error of 10 kJ/mol changes one eightfold at 300 °C. The shared entropies' error can be tenfold too, and isn't in the spread."}, "known_errors": ["Against measurements on small molecules, ωB97M-V missed three of our five marks. Its reaction enthalpies are off by 7 kJ/mol on average (8%) in 27 cases with no transition metal, which passed, and by 20 (24%) in 14 with one, which missed. Its 16 rates of abstraction are off threefold on average, which passed. Its 12 other rates are off twentyfold, and their changes between like cases by 106%, which missed. The worst are its only two of transition metals: Ti(NMe2)4 with NH3 is ten million times too slow, for no known reason, and Fe(CO)4 with H2, which changes spin, 20,000 times too fast. Its 20 activation energies are off by 7 kJ/mol (42%), which missed. In that order CCSD(T), which lacks that Ti case, is off by 6%, 16%, elevenfold, eightfold and 21%. Four more cases have no calculated rate. Nearly all the rates are of silanes and germanes, and none is of Mo, W, Ru, Rh or Ir, nor of an exchange between centres, a silylation, an addition to an oxo or a transfer of O.", "In 47 random cases with a rate, most of them small, a separate search from other random starts gave one over ten times higher in 1 (2%), by 300,000 times, and over ten times lower in 2.", "DFT refines only the potential's lowest saddle for a stage, unless that fails. "], "molecules": {"MoCl4": {"spin": "triplet", "other_spins_over_it_kJ_mol": {"singlet, as one determinant that mixes spins (⟨S²⟩ is 1.00 in ωB97M-V), so the pure spin's gap can be twice this": {"ωB97M-V": 33.9, "PW6B95-D3(BJ)": 32.3, "PBE0-D3(BJ)": 35.2, "r²SCAN-D4": 42.2}}, "reacting_bonds": ["Mo–Cl 2.22 Å, order 1.12"], "charges_e": ["Mo +0.61"], "dipole_D": 0.01, "symmetry_number": 12}, "H": {"spin": "doublet", "dipole_D": 0.0, "symmetry_number": 1}, "MoCl3": {"spin": "quartet", "charges_e": ["Mo +0.56"], "dipole_D": 0.0, "symmetry_number": 6}, "HCl": {"spin": "singlet", "reacting_bonds": ["H–Cl 1.28 Å, order 0.99"], "dipole_D": 1.26, "symmetry_number": 1}}, "reaction_enthalpy_at_298_K_kJ_mol": {"ωB97M-V": -110.5, "PW6B95-D3(BJ)": -89.7, "PBE0-D3(BJ)": -88.4, "r²SCAN-D4": -75.2, "CCSD(T)": -107.9, "range": "35.3 kJ/mol, 37% of their mean size", "signs": "agree"}, "of_which_zero_point_kJ_mol": 13.9, "reaction_entropy_at_298_K_J_mol_K": 45.2, "ωB97M-V_reaction_free_energy_at_1_bar_kJ_mol": {"100 °C": -127.5, "200 °C": -131.9, "300 °C": -136.1, "400 °C": -140.2}, "paths": [{"whole_spin": "quartet", "tries": 240, "path": "The lowest found. A lower one may exist.", "stages": [{"saddle_between": "the reactants' complex and the products' complex, by descents in DFT", "imaginary_mode_cm-1": "365i", "enthalpy_over_the_free_reactants_at_298_K_kJ_mol": {"ωB97M-V": -9.3, "PW6B95-D3(BJ)": -10.1, "PBE0-D3(BJ)": -12.0, "r²SCAN-D4": -16.2, "CCSD(T)": -8.5, "range": "7.7 kJ/mol, 69% of their mean size", "signs": "agree"}, "of_which_zero_point_kJ_mol": 11.9, "entropy_at_298_K_J_mol_K": -89.9, "parting": ["Mo–Cl 2.32 Å, order 0.80"], "forming": ["H–Cl 1.66 Å, order 0.39"], "other_bonds_between_the_two": ["Mo–H 1.86 Å, order 0.44"], "charge_on_the_first_reactants_atoms_e": -0.06, "spin_on_them": 2.77, "structure_Å": "Mo 0.00 0.00 0.00; Cl 2.17 0.04 -0.57; Cl -0.10 -0.95 2.11; Cl -1.07 -1.05 -1.72; Cl -0.96 2.02 0.18; H 0.68 0.44 1.68"}]}], "rates": {"°C": [100, 200, 300, 400], "log10_rate_constant_cm3_per_molecule_and_s": {"ωB97M-V": [-9.8, -10.0, -10.0, -10.1], "PW6B95-D3(BJ)": [-9.7, -9.9, -10.0, -10.0], "PBE0-D3(BJ)": [-9.5, -9.7, -9.8, -9.9], "r²SCAN-D4": [-9.1, -9.3, -9.5, -9.6], "CCSD(T)": [-10.0, -10.1, -10.1, -10.1], "range": [0.9, 0.8, 0.6, 0.5]}, "ωB97M-V_log10_chance_per_collision": [-1.2, -1.4, -1.5, -1.5], "ωB97M-V_limited_at_300_°C_by": "a saddle", "ωB97M-V_tunnelling_factor_at_the_highest_saddle": [1.0, 1.0, 1.0, 1.0]}, "doubts": ["Some of these results are doubtful; see the notes after them."], "notes_on_the_results": {"doubts": ["Its highest saddle lies below the free reactants in electronic energy, where transition-state theory overstates the rate. No barrier was sought on the way into the complex before it."]}, "run_times": ["search over shapes, conformers and spins, with the learned potential OrbMol-v2, 3 runs (2 to 5 atoms): 10 to 18 s each on 4 vCPUs (AMD EPYC).", "ωB97X-D3(BJ) relaxations and vibrations, and single points in four functionals, in PySCF, 2 runs (4 to 5 atoms): 840 to 1,090 s each on 16 vCPUs (AMD EPYC).", "ωB97X-D3(BJ) relaxations and vibrations, and single points in four functionals, in PySCF, 2 runs (1 to 2 atoms): 3 to 8 s each on 4 vCPUs (AMD EPYC).", "search for a reaction's path, with the learned potential OrbMol-v2, 2 runs (6 atoms): 63 to 266 s each on 16 vCPUs (AMD EPYC, Intel Xeon).", "ωB97X-D3(BJ) saddle search and vibrations, and single points in four functionals, in PySCF (6 atoms): 1,479 s on 8 vCPUs (AMD EPYC).", "CCSD(T) in a triple-zeta basis, and MP2 in that and a quadruple-zeta one, in PySCF, 2 runs (5 to 6 atoms): 1,144 to 2,151 s each on 16 vCPUs (AMD EPYC, Intel Xeon).", "CCSD(T) in a triple-zeta basis, and MP2 in that and a quadruple-zeta one, in PySCF, 2 runs (1 to 2 atoms): 2 to 4 s each on 4 vCPUs (AMD EPYC).", "CCSD(T) in a triple-zeta basis, and MP2 in that and a quadruple-zeta one, in PySCF (4 atoms): 659 s on 8 vCPUs (AMD EPYC)."]}